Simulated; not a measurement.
{"material": "R-3c Ni₃C(01-12) on R-3c AlF₃(11-20)", "family": "metals on semiconductors and insulators", "design": {"substrate": "AlF3", "film": "Ni3C", "fit": 1}, "method": "One abrupt interface between two stoichiometric slabs in vacuum, at 0 K, with the film strained to the substrate. Each crystal was relaxed beforehand in r²SCAN+rVV10 in VASP. The learned potential PET-MAD ranked its faces and endings, and with D3 chose the arrangement, and but for a ferromagnet set the film's thinning and inner displacements and each slab's far face, which DFT holds as they are. r²SCAN+rVV10 in our DFT code (PAW, 480 eV, dipole correction) relaxed up to 6 Å on each side of the interface, and the same atoms of each slab alone, for up to three pairs of endings. The values are those of the pair with the highest work of separation less what its two cuts cost in the potential. Band edges are those of the unstrained bulk crystals in HSE06, plus any spin–orbit shift from r²SCAN in VASP, lined up by the atoms' potentials in each slab's middle, and followed to the interface along any field there.", "check_against_measurements": {"summary": "The barriers were compared with published measurements on 249 pairs, whatever face was measured and with a pair's two barriers related by its measured gap, and were 0.45 eV off for electrons and 0.53 for holes (root mean square), with the largest misses on wide gaps. Their differences between two substrates under one metal beat predicting none, though for electrons only narrowly without the gaps of over 5 eV, but those between two metals on one substrate didn't: they were 0.44 eV off against 0.38, though 70% of those measured at 0.2 eV or more had the right sign. The works were compared with those of 62 pairs, mostly from liquid drops on ceramics or glass and then raised by 28% (the median by which the solid metals' calculated surface energies exceed their liquids' measured surface tensions), and were 0.76 J/m² too high on average, most of all on nitrides, SiC and diamond, and their differences were worse than predicting none (1.04 against 0.54 J/m²). The dipole is unchecked. Where two metals' barriers were calculated to differ by 0.65 eV or more, the measured difference was typically a third of that, so a ranking of metals is the calculation's, and may not hold in real contacts. The 25 electron barriers that were calculated at 0.6 eV or less, with 1.5 eV or more for holes, were 0.5 eV too low on average. About a fifth of the library was added after this comparison: most of its magnets, ordered alloys and semimetals, every crystal of over 24 atoms, and those with Pr, Nd or a noble gas. Eleven electron barriers with those metals, seven of them Cr's, were then 0.77 eV off, or 0.43 without Cr on BN, which was 2.2 eV too low. Three more were stopped unfinished.", "properties": {"electron barrier": {"bar": "missed, with an error in a change of substrate of 0.63 eV, against a bar of 0.40 and 1.31 for predicting no change", "least_change_taken_as_resolved": "0.65 eV"}, "hole barrier": {"bar": "missed, with an error in a change of substrate of 0.80 eV, against a bar of 0.40 and 1.71 for predicting no change", "least_change_taken_as_resolved": "0.8 eV"}}, "failed": {"a barrier's change between two metals on one substrate": "an error of 0.44 eV, against a bar of 0.40 and 0.38 for predicting no change", "work of separation": "an error in a change of 1.04 J/m², against a bar of 0.45 and 0.54 for predicting no change"}}, "known_limit": "Against measurements of liquid metals on crystals with a gap, this method's works of separation did worse than predicting no change. They are those of ideal, clean faces, and can be many times the measured ones, above all on diamond, SiC and nitrides. Where a line on other endings gives only their values, their warnings weren't printed. Such an ending may have a field, charge in its bands, next to no gap or rearranged atoms, as about half of those in a test of junctions did. Our DFT code often warns that a k-mesh, which is shifted off Γ, lacks the crystal's symmetry. For 107 bulk crystals with that warning, the HSE06 gaps were within 0.1 eV of VASP's. Its effect on the slabs is untested.", "warnings": ["Nothing tests whether the two crystals would react, or whether this interface could be grown. Other faces, endings or oxygen contents can give very different values."], "substrate": {"formula": "AlF3", "space_group": "R-3c", "lattice_lengths_A": [4.795, 4.795, 12.48], "face": "(11-20)", "cells_in_the_ending": 1, "outer_planes_before_relaxing": "F₂, F at 0.5 Å, Al₂ at 1.0 Å, F at 1.4 Å", "hse06_gap_eV": 10.75, "spin_orbit_coupling_included": false, "bare_ionisation_energy_eV": 13.97, "bare_electron_affinity_eV": 3.22}, "film": {"formula": "Ni3C", "space_group": "R-3c", "lattice_lengths_A": [4.548, 4.548, 12.779], "face": "(01-12)", "cells_in_the_ending": 1, "outer_planes_before_relaxing": "Ni₂, Ni₂ at 1.1 Å, C₂ at 1.7 Å, Ni₂ at 2.3 Å", "bare_work_function_eV": 4.61}, "fit": "3 cells of Ni₃C(01-12) on 2 of AlF₃(11-20), with [01-1-1] along [1-10-1], in 69.1 Å² and 224 atoms; the film is strained by +3.6% and −2.3% in the plane and −0.3% along its normal", "values": {"electron_barrier_eV": 2.79, "hole_barrier_eV": 7.96, "work_of_separation_J_per_m2": 0.61, "shortest_distance_across_A": 1.98, "interface_dipole_eV": -1.41}, "standard_errors": {}, "definitions": {"electron_barrier_eV": "The substrate's conduction edge less the Fermi level.", "hole_barrier_eV": "The Fermi level less the substrate's valence edge.", "work_of_separation_J_per_m2": "The energy to part the interface into two relaxed slabs, with the film still strained.", "shortest_distance_across_A": "The shortest distance between an atom of the substrate and one of the film.", "interface_dipole_eV": "How far joining raises the film's levels against the substrate's, from where a common vacuum level puts them."}, "search": ["the learned potential PET-MAD, with D3's dispersion, relaxed 32 placings of 2 pairs of endings, and has a work of separation of 0.72 J/m² for this one", "AlF₃ ends, before relaxing and in one cell of its face, in F₂, F at 0.5 Å, Al₂ at 1.0 Å, F at 1.4 Å", "Ni₃C ends, before relaxing and in one cell of its face, in Ni₂, Ni₂ at 1.1 Å, C₂ at 1.7 Å, Ni₂ at 2.3 Å"], "other_endings": ["in the same DFT with Ni₃C ending in Ni₂, C₂ at 0.6 Å, Ni₂ at 1.2 Å, Ni₂ at 2.3 Å, which ranks 0.30 J/m² behind: electron barrier 1.68 eV, hole barrier 9.07 eV, dipole +0.02 eV and work of separation 0.31 J/m²"], "bonding": "shortest distance across 1.98 Å (Ni–F, the film's atom first); contacts within 1.17 times their covalent radii and 0.7 Å of both atoms' shortest: Ni–F 5.8 per nm² at 1.98–2.03 Å, Ni–Al 1.4 per nm² at 2.86 Å", "structure": {"cell_A": [[4.997, 0.0, 0.0], [0.791, 13.828, 0.0], [0.0, 0.0, 46.08]], "symbols": "F F F Al Al F F F F F F Al Al F F F F F F Al Al F F F F F F Al Al F F F F F F Al Al F F F F F F Al Al F F F F F F Al Al F F F F F F Al Al F F F F F F Al Al F F F F F F Al Al F F F F F F Al Al F F F F F F Al Al F F F F F F Al Al F F F F F F Al Al F F F F F F Al Al F F F F F F Al Al F F F Ni Ni C C Ni Ni Ni Ni Ni Ni C C Ni Ni Ni Ni Ni Ni C C Ni Ni Ni Ni Ni Ni C C Ni Ni Ni Ni Ni Ni C C Ni Ni Ni Ni Ni Ni C C Ni Ni Ni Ni Ni Ni C C Ni Ni Ni Ni Ni Ni C C Ni Ni Ni Ni Ni Ni C C Ni Ni Ni Ni Ni Ni C C Ni Ni Ni Ni Ni Ni C C Ni Ni Ni Ni Ni Ni C C Ni Ni Ni Ni", "substrate_atoms": 128, "positions_from_the_learned_potential_A": [[3.23, 2.94, 6.56], [1.61, 0.5, 6.74], [2.83, 5.19, 7.6], [2.45, 0.02, 8.08], [2.73, 3.44, 8.04], [2.65, 1.73, 8.68], [1.18, 3.76, 8.86], [4.42, 6.61, 8.86], [1.86, 6.53, 9.48], [3.77, 3.81, 9.42], [0.11, 1.72, 9.92], [0.22, 3.45, 10.38], [4.97, 0.0, 10.39], [5.29, 5.18, 10.85], [3.48, 0.34, 11.32], [1.71, 3.12, 11.32], [4.19, 3.11, 11.83], [0.99, 0.34, 11.85], [2.8, 5.19, 12.31], [2.5, 0.0, 12.79], [2.7, 3.46, 12.79], [2.6, 1.73, 13.28], [1.21, 3.81, 13.75], [4.38, 6.56, 13.75], [1.88, 6.56, 14.23], [3.71, 3.81, 14.23], [5.1, 1.73, 14.7], [5.19, 3.46, 15.19], [5.0, 0.0, 15.19], [5.29, 5.19, 15.67], [3.52, 0.35, 16.15], [1.68, 3.11, 16.15], [4.18, 3.11, 16.63], [1.02, 0.35, 16.63], [2.8, 5.19, 17.1], [2.5, 0.0, 17.59], [2.7, 3.46, 17.59], [2.6, 1.73, 18.07], [1.21, 3.81, 18.54], [4.38, 6.56, 18.54], [1.88, 6.56, 19.03], [3.71, 3.81, 19.03], [5.1, 1.73, 19.5], [5.19, 3.46, 19.98], [5.0, 0.0, 19.98], [5.29, 5.19, 20.51], [3.52, 0.36, 20.98], [1.67, 3.09, 20.98], [4.18, 3.14, 21.47], [1.01, 0.32, 21.47], [2.71, 5.19, 21.95], [2.5, 0.02, 22.41], [2.7, 3.44, 22.42], [2.6, 1.73, 22.93], [1.19, 3.8, 23.37], [4.35, 6.48, 23.2], [1.94, 6.64, 23.94], [3.73, 3.75, 23.94], [0.11, 1.73, 24.72], [0.26, 3.53, 24.88], [5.75, 13.76, 24.87], [5.22, 5.35, 25.25], [3.52, 0.06, 25.83], [1.73, 3.39, 25.78], [3.62, 9.85, 6.56], [2.01, 7.42, 6.74], [3.22, 12.11, 7.6], [2.84, 6.93, 8.08], [3.12, 10.36, 8.04], [3.04, 8.64, 8.68], [1.58, 10.67, 8.86], [4.82, 13.52, 8.86], [2.25, 13.45, 9.48], [4.16, 10.73, 9.42], [0.51, 8.64, 9.92], [0.62, 10.36, 10.38], [5.37, 6.92, 10.39], [5.68, 12.09, 10.85], [3.88, 7.25, 11.32], [2.1, 10.03, 11.32], [4.59, 10.02, 11.83], [1.39, 7.25, 11.85], [3.19, 12.1, 12.31], [2.89, 6.91, 12.79], [3.09, 10.37, 12.79], [2.99, 8.64, 13.28], [1.61, 10.72, 13.75], [4.77, 13.48, 13.75], [2.27, 13.48, 14.23], [4.11, 10.72, 14.23], [5.49, 8.64, 14.7], [5.59, 10.37, 15.19], [5.39, 6.91, 15.19], [5.69, 12.1, 15.67], [3.91, 7.26, 16.15], [2.07, 10.02, 16.15], [4.57, 10.02, 16.63], [1.41, 7.26, 16.63], [3.19, 12.1, 17.1], [2.89, 6.91, 17.59], [3.09, 10.37, 17.59], [2.99, 8.64, 18.07], [1.61, 10.72, 18.54], [4.77, 13.48, 18.54], [2.27, 13.48, 19.03], [4.11, 10.72, 19.03], [5.49, 8.64, 19.5], [5.59, 10.37, 19.98], [5.39, 6.91, 19.98], [0.7, 12.09, 20.51], [3.86, 7.28, 20.9], [2.13, 10.01, 20.9], [4.65, 10.01, 21.48], [1.34, 7.29, 21.48], [3.27, 12.1, 21.95], [2.85, 6.92, 22.32], [3.13, 10.36, 22.32], [2.99, 8.64, 22.86], [1.64, 10.8, 23.21], [4.8, 13.5, 23.37], [2.28, 13.53, 23.94], [4.03, 10.65, 23.95], [0.5, 8.64, 23.84], [0.65, 10.31, 24.53], [5.32, 6.98, 24.53], [0.78, 11.94, 25.23], [4.29, 7.68, 25.7], [1.58, 9.59, 25.76], [4.37, 11.21, 39.46], [1.8, 10.38, 39.52], [3.41, 9.63, 39.19], [0.79, 7.38, 39.19], [2.41, 8.13, 38.66], [4.97, 8.9, 38.62], [0.78, 11.2, 37.45], [3.22, 10.43, 37.45], [1.29, 8.91, 36.37], [3.72, 8.1, 36.41], [5.3, 7.38, 35.8], [2.93, 9.67, 35.8], [4.58, 10.45, 35.24], [2.14, 11.24, 35.2], [2.64, 8.89, 34.15], [5.11, 8.18, 34.14], [3.46, 11.22, 33.04], [0.89, 10.43, 33.08], [2.47, 9.69, 32.48], [4.84, 7.38, 32.49], [1.49, 8.15, 31.94], [4.05, 8.95, 31.9], [4.82, 11.23, 30.82], [2.28, 10.5, 30.83], [5.36, 8.95, 29.76], [2.8, 8.14, 29.78], [4.39, 7.4, 29.15], [2.01, 9.71, 29.15], [3.68, 10.46, 28.66], [1.23, 11.3, 28.62], [1.73, 8.86, 27.62], [4.2, 8.26, 27.61], [3.84, 1.99, 39.46], [1.27, 1.16, 39.52], [2.88, 0.41, 39.19], [1.05, 11.99, 39.19], [2.67, 12.74, 38.66], [5.24, 13.51, 38.62], [0.25, 1.98, 37.45], [2.69, 1.22, 37.45], [1.55, 13.52, 36.37], [3.98, 12.71, 36.41], [5.56, 11.99, 35.8], [2.41, 0.45, 35.8], [4.05, 1.23, 35.24], [1.62, 2.02, 35.2], [2.91, 13.5, 34.15], [5.37, 12.79, 34.14], [2.93, 2.0, 33.04], [0.37, 1.21, 33.08], [1.94, 0.48, 32.47], [5.1, 11.99, 32.48], [1.75, 12.77, 31.94], [4.32, 13.57, 31.9], [4.3, 2.0, 30.81], [1.73, 1.27, 30.81], [5.63, 13.55, 29.75], [3.06, 12.76, 29.79], [4.62, 12.04, 29.09], [1.46, 0.47, 29.09], [3.12, 1.26, 28.68], [0.67, 2.03, 28.52], [1.97, 13.36, 27.59], [4.47, 12.97, 27.58], [4.11, 6.6, 39.46], [1.54, 5.77, 39.52], [3.15, 5.02, 39.19], [0.52, 2.77, 39.19], [2.15, 3.52, 38.66], [4.71, 4.29, 38.62], [0.52, 6.59, 37.45], [2.96, 5.82, 37.45], [1.02, 4.3, 36.37], [3.46, 3.49, 36.41], [5.04, 2.77, 35.8], [2.67, 5.06, 35.8], [4.31, 5.84, 35.24], [1.88, 6.63, 35.2], [2.38, 4.28, 34.15], [4.84, 3.58, 34.14], [3.2, 6.61, 33.04], [0.63, 5.82, 33.08], [2.21, 5.08, 32.48], [4.57, 2.77, 32.48], [1.23, 3.54, 31.94], [3.79, 4.34, 31.89], [4.57, 6.59, 30.84], [2.01, 5.86, 30.81], [5.13, 4.31, 29.74], [2.56, 3.52, 29.79], [4.11, 2.8, 29.09], [1.75, 5.07, 29.09], [3.42, 5.85, 28.67], [1.0, 6.68, 28.61], [1.53, 4.16, 27.58], [4.0, 3.77, 27.59]], "relaxed_positions_A": [[3.23, 2.94, 6.56], [1.61, 0.5, 6.74], [2.83, 5.19, 7.6], [2.45, 0.02, 8.08], [2.73, 3.44, 8.04], [2.65, 1.73, 8.68], [1.18, 3.76, 8.86], [4.42, 6.61, 8.86], [1.86, 6.53, 9.48], [3.77, 3.81, 9.42], [0.11, 1.72, 9.92], [0.22, 3.45, 10.38], [4.97, 0.0, 10.39], [5.29, 5.18, 10.85], [3.48, 0.34, 11.32], [1.71, 3.12, 11.32], [4.19, 3.11, 11.83], [0.99, 0.34, 11.85], [2.8, 5.19, 12.31], [2.5, 0.0, 12.79], [2.7, 3.46, 12.79], [2.6, 1.73, 13.28], [1.21, 3.81, 13.75], [4.38, 6.56, 13.75], [1.88, 6.56, 14.23], [3.71, 3.81, 14.23], [5.1, 1.73, 14.7], [5.19, 3.46, 15.19], [5.0, 0.0, 15.19], [5.29, 5.19, 15.67], [3.52, 0.35, 16.15], [1.68, 3.11, 16.15], [4.18, 3.11, 16.63], [1.02, 0.35, 16.63], [2.8, 5.19, 17.1], [2.5, 0.0, 17.59], [2.7, 3.46, 17.59], [2.6, 1.73, 18.07], [1.21, 3.81, 18.54], [4.38, 6.56, 18.54], [1.88, 6.56, 19.03], [3.71, 3.81, 19.03], [5.1, 1.73, 19.5], [5.19, 3.46, 19.98], [5.0, 0.0, 19.98], [5.3, 5.19, 20.47], [3.53, 0.34, 20.97], [1.66, 3.11, 20.97], [4.15, 3.15, 21.44], [1.04, 0.31, 21.44], [2.7, 5.18, 21.94], [2.51, 0.01, 22.45], [2.68, 3.45, 22.46], [2.59, 1.73, 22.9], [1.18, 3.77, 23.38], [4.36, 6.48, 23.18], [1.93, 6.64, 23.9], [3.73, 3.76, 23.92], [0.1, 1.72, 24.71], [0.24, 3.52, 24.94], [5.75, 13.75, 24.93], [5.22, 5.37, 25.22], [3.46, 0.04, 25.77], [1.77, 3.39, 25.73], [3.62, 9.85, 6.56], [2.01, 7.42, 6.74], [3.22, 12.11, 7.6], [2.84, 6.93, 8.08], [3.12, 10.36, 8.04], [3.04, 8.64, 8.68], [1.58, 10.67, 8.86], [4.82, 13.52, 8.86], [2.25, 13.45, 9.48], [4.16, 10.73, 9.42], [0.51, 8.64, 9.92], [0.62, 10.36, 10.38], [5.37, 6.92, 10.39], [5.68, 12.09, 10.85], [3.88, 7.25, 11.32], [2.1, 10.03, 11.32], [4.59, 10.02, 11.83], [1.39, 7.25, 11.85], [3.19, 12.1, 12.31], [2.89, 6.91, 12.79], [3.09, 10.37, 12.79], [2.99, 8.64, 13.28], [1.61, 10.72, 13.75], [4.77, 13.48, 13.75], [2.27, 13.48, 14.23], [4.11, 10.72, 14.23], [5.49, 8.64, 14.7], [5.59, 10.37, 15.19], [5.39, 6.91, 15.19], [5.69, 12.1, 15.67], [3.91, 7.26, 16.15], [2.07, 10.02, 16.15], [4.57, 10.02, 16.63], [1.41, 7.26, 16.63], [3.19, 12.1, 17.1], [2.89, 6.91, 17.59], [3.09, 10.37, 17.59], [2.99, 8.64, 18.07], [1.61, 10.72, 18.54], [4.77, 13.48, 18.54], [2.27, 13.48, 19.03], [4.11, 10.72, 19.03], [5.49, 8.64, 19.5], [5.59, 10.37, 19.98], [5.39, 6.91, 19.98], [0.7, 12.09, 20.47], [3.86, 7.27, 20.89], [2.13, 10.02, 20.88], [4.63, 10.01, 21.45], [1.35, 7.27, 21.45], [3.27, 12.1, 21.94], [2.85, 6.91, 22.34], [3.12, 10.36, 22.33], [3.0, 8.64, 22.81], [1.61, 10.78, 23.17], [4.81, 13.51, 23.38], [2.26, 13.52, 23.91], [4.03, 10.63, 23.9], [0.47, 8.64, 23.78], [0.65, 10.28, 24.52], [5.31, 6.99, 24.54], [0.76, 11.9, 25.19], [4.22, 7.73, 25.61], [1.67, 9.54, 25.65], [4.39, 11.23, 39.42], [1.82, 10.4, 39.48], [3.43, 9.64, 39.14], [0.8, 7.4, 39.15], [2.43, 8.15, 38.61], [4.99, 8.91, 38.57], [0.8, 11.22, 37.4], [3.24, 10.45, 37.41], [1.31, 8.92, 36.33], [3.74, 8.12, 36.37], [5.32, 7.4, 35.76], [2.95, 9.69, 35.76], [4.6, 10.47, 35.2], [2.16, 11.25, 35.16], [2.66, 8.9, 34.11], [5.13, 8.2, 34.1], [3.48, 11.23, 32.99], [0.91, 10.45, 33.03], [2.49, 9.71, 32.43], [4.86, 7.4, 32.44], [1.52, 8.16, 31.89], [4.08, 8.97, 31.87], [4.85, 11.26, 30.77], [2.31, 10.53, 30.79], [5.38, 8.97, 29.72], [2.82, 8.17, 29.75], [4.41, 7.43, 29.12], [2.04, 9.73, 29.11], [3.7, 10.49, 28.6], [1.24, 11.3, 28.58], [1.78, 8.92, 27.57], [4.24, 8.25, 27.57], [3.86, 2.01, 39.42], [1.29, 1.18, 39.48], [2.9, 0.42, 39.14], [1.07, 12.01, 39.15], [2.69, 12.76, 38.61], [5.26, 13.52, 38.57], [0.27, 2.0, 37.4], [2.71, 1.23, 37.41], [1.57, 13.53, 36.33], [4.0, 12.73, 36.37], [5.58, 12.01, 35.76], [2.43, 0.47, 35.76], [4.07, 1.25, 35.2], [1.64, 2.04, 35.16], [2.93, 13.51, 34.11], [5.39, 12.81, 34.1], [2.95, 2.02, 32.99], [0.39, 1.23, 33.03], [1.96, 0.5, 32.42], [5.12, 12.01, 32.43], [1.77, 12.78, 31.88], [4.34, 13.59, 31.87], [4.34, 2.03, 30.76], [1.77, 1.29, 30.75], [5.65, 13.58, 29.72], [3.09, 12.8, 29.74], [4.64, 12.06, 29.04], [1.49, 0.5, 29.02], [3.14, 1.3, 28.61], [0.69, 2.04, 28.48], [1.98, 13.36, 27.54], [4.49, 12.99, 27.54], [4.13, 6.62, 39.42], [1.56, 5.79, 39.48], [3.17, 5.03, 39.14], [0.54, 2.79, 39.15], [2.17, 3.54, 38.61], [4.73, 4.31, 38.57], [0.54, 6.61, 37.4], [2.98, 5.84, 37.41], [1.04, 4.31, 36.33], [3.47, 3.51, 36.37], [5.06, 2.79, 35.76], [2.69, 5.08, 35.76], [4.33, 5.86, 35.2], [1.9, 6.64, 35.16], [2.4, 4.29, 34.11], [4.86, 3.59, 34.1], [3.22, 6.62, 32.99], [0.65, 5.84, 33.03], [2.22, 5.1, 32.43], [4.6, 2.79, 32.43], [1.25, 3.55, 31.89], [3.81, 4.36, 31.85], [4.59, 6.61, 30.79], [2.04, 5.88, 30.76], [5.16, 4.33, 29.7], [2.59, 3.57, 29.74], [4.13, 2.83, 29.03], [1.78, 5.11, 29.04], [3.44, 5.9, 28.6], [1.01, 6.72, 28.57], [1.58, 4.18, 27.53], [4.04, 3.81, 27.53]], "largest_force_eV_per_A": 0.12}, "run_times": ["structure search with the learned potential PET-MAD and D3 (224 atoms): 705 s on 16 vCPUs (AMD EPYC).", "r²SCAN+rVV10 potentials and edges of a bulk crystal in our DFT code (8 atoms): 9 s on 16 vCPUs (AMD EPYC).", "HSE06 band edges of a bulk crystal in our DFT code (8 atoms): 10 s on 16 vCPUs (Intel Xeon).", "r²SCAN+rVV10 relaxation of a slab in our DFT code, 5 runs (96 to 224 atoms): 95 to 2,138 s each on 16 vCPUs (AMD EPYC, Intel Xeon).", "r²SCAN+rVV10 single point of a slab in our DFT code, 5 runs (96 to 224 atoms): 67 to 324 s each on 16 vCPUs (AMD EPYC, Intel Xeon)."]}